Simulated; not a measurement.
{"series": "Guests on Al's site in InAl3As4 (P-43m)", "what_changes": "the guest", "about": "These values are gathered from the members' own records, and the series may have further members that aren't given here. A pair of members is compared in the methods that have both. The methods disagree on it if two put it in opposite orders, each by more than any stated margin, and it's otherwise too close to tell if one is within that margin. Signs are counted likewise. A percentage is null where the mean size is within the margin. Agreement between methods doesn't show that they're right.", "quantities": [{"quantity": "the donor level, at which it stops being positive, in eV below the conduction-band bottom", "methods_and_checks": ["Each member is one guest atom in a supercell at one k-point, corrected for the cell's size, and usually by a larger cell in r²SCAN, which in narrow gaps has four. With VASP its structures were searched for in PBEsol and relaxed in r²SCAN, with rVV10 where that is named. The hybrids HSE06 and DD-RSH-CAM, in our DFT code, start mainly from those and from each other's, and r²SCAN's levels are set against HSE06's band edges, so the three aren't independent. Spin–orbit coupling is left out. Where an element has several sites, members may be on different ones. A value that isn't settled is left out, and the members' own records have further doubts. On 104 measured levels r²SCAN was 14% of the gap off on average, which passed our mark. It missed on 3d metals on a site and in Ge. On 105 measured levels HSE06 was 13% of the gap off on average, which passed our mark. It missed on 3d metals on a site, on interstitials and in Ge. On 98 measured levels DD-RSH-CAM was 16% of the gap off on average, which passed our mark. It missed on 3d metals on a site, on interstitials, in Ge, on single acceptors, on interstitial hydrogen and on 3d metals. The tests of the method as it's run here weren't blind: the calculation, and our rules for which values count, were refined after results on those cases had been seen, though nothing was fitted to them. In earlier blind tests against measurement, all three passed our mark on hydrogen and missed it on single donors, and r²SCAN passed it on 3d metals and missed it on single acceptors. A level in the gap is never negative, so the tally of signs says nothing here."], "members": [{"member": "Li", "note": "None was found in r²SCAN. None is counted, though there may be one, in HSE06 and DD-RSH-CAM."}, {"member": "Be", "note": "None was found in each method."}, {"member": "B", "note": "None was found in each method."}, {"member": "C", "r²SCAN": 0.91, "HSE06": 0.77, "DD-RSH-CAM": 0.9}, {"member": "Na", "note": "None was found in r²SCAN and HSE06. None is counted, though there may be one, in DD-RSH-CAM."}, {"member": "Mg", "note": "None was found in each method."}, {"member": "Si", "note": "It is (+1/−1) in r²SCAN and HSE06. A spread carrier makes it less sure in DD-RSH-CAM.", "r²SCAN": 0.13, "HSE06": 0.13, "DD-RSH-CAM": 0.2}, {"member": "P", "r²SCAN": 1.04, "HSE06": 0.99, "DD-RSH-CAM": 1.06}, {"member": "K", "note": "None is counted, though there may be one, in r²SCAN. In HSE06 a state came from a start with a further trapped hole, which r²SCAN wasn't given.", "HSE06": 1.85, "DD-RSH-CAM": 1.88}, {"member": "Ca", "note": "None is counted, though there may be one, in each method."}, {"member": "Sc", "note": "None was found in each method."}, {"member": "Ti", "r²SCAN": 1.29, "HSE06": 1.65, "DD-RSH-CAM": 1.94}, {"member": "V", "note": "None was found in HSE06 and DD-RSH-CAM.", "r²SCAN": 1.94}, {"member": "Cr", "note": "None was found in DD-RSH-CAM.", "r²SCAN": 1.77, "HSE06": 2.07}, {"member": "Fe", "note": "None was found in each method."}, {"member": "Co", "note": "It isn't settled in DD-RSH-CAM.", "r²SCAN": 1.92, "HSE06": 2.14}, {"member": "Ni", "note": "None was found in HSE06 and DD-RSH-CAM. It has no larger supercell.", "r²SCAN": 2.14}, {"member": "Cu", "note": "None was found in each method."}, {"member": "Zn", "note": "None was found in each method."}, {"member": "Ga", "note": "None was found in each method."}, {"member": "Ge", "note": "It isn't settled in r²SCAN.", "HSE06": 0.46, "DD-RSH-CAM": 0.48}, {"member": "Sr", "note": "None is counted, though there may be one, in each method."}, {"member": "Y", "note": "None was found in each method."}, {"member": "Zr", "note": "It rests on a trapped carrier's orbital in r²SCAN.", "r²SCAN": 0.78, "HSE06": 0.82, "DD-RSH-CAM": 0.88}, {"member": "Nb", "r²SCAN": 1.34, "HSE06": 1.43, "DD-RSH-CAM": 1.53}, {"member": "Mo", "r²SCAN": 1.08, "HSE06": 1.25, "DD-RSH-CAM": 1.37}, {"member": "Ru", "r²SCAN": 1.32, "HSE06": 1.46, "DD-RSH-CAM": 1.6}, {"member": "Rh", "note": "It rests on a trapped carrier's orbital in r²SCAN.", "r²SCAN": 1.5, "HSE06": 1.66, "DD-RSH-CAM": 1.72}, {"member": "Pd", "r²SCAN": 1.64, "HSE06": 1.73, "DD-RSH-CAM": 1.79}, {"member": "Cd", "note": "None was found in r²SCAN and HSE06. None is counted, though there may be one, in DD-RSH-CAM."}, {"member": "Sn", "note": "It isn't settled in r²SCAN.", "HSE06": 0.21, "DD-RSH-CAM": 0.25}, {"member": "Ba", "note": "None is counted, though there may be one, in r²SCAN.", "HSE06": 1.92, "DD-RSH-CAM": 1.95}, {"member": "La", "note": "It rests on a trapped carrier's orbital in r²SCAN. None was found in HSE06.", "r²SCAN": 2.03, "DD-RSH-CAM": 2.19}, {"member": "Ce", "note": "None was found in HSE06 and DD-RSH-CAM.", "r²SCAN": 1.91}, {"member": "Gd", "note": "None was found in each method. Its 4f electrons are held in the core."}, {"member": "Er", "note": "None was found in each method. Its 4f electrons are held in the core."}, {"member": "Hf", "note": "It rests on a trapped carrier's orbital in r²SCAN.", "r²SCAN": 0.54, "HSE06": 0.51, "DD-RSH-CAM": 0.58}, {"member": "Ta", "r²SCAN": 1.09, "HSE06": 1.12, "DD-RSH-CAM": 1.22}, {"member": "W", "r²SCAN": 0.87, "HSE06": 1.01, "DD-RSH-CAM": 1.09}, {"member": "Re", "r²SCAN": 1.34, "HSE06": 1.41, "DD-RSH-CAM": 1.48}, {"member": "Ir", "r²SCAN": 1.38, "HSE06": 1.51, "DD-RSH-CAM": 1.57}, {"member": "Pt", "note": "It isn't settled in r²SCAN. It has no larger supercell.", "HSE06": 1.68, "DD-RSH-CAM": 1.73}, {"member": "Au", "r²SCAN": 1.76, "HSE06": 1.87, "DD-RSH-CAM": 1.9}, {"member": "Pb", "r²SCAN": 0.81, "HSE06": 0.74, "DD-RSH-CAM": 0.75}, {"member": "Bi", "r²SCAN": 1.23, "HSE06": 1.22, "DD-RSH-CAM": 1.23}], "agreement": {"margin": 0.05, "all methods": {"on_each_member's_sign": {"agree": 26, "disagree": 0}, "on_each_pair's_order": {"agree": 275, "disagree": 5, "too_close_to_tell": 28}}, "r²SCAN against HSE06": {"on_each_member's_sign": {"agree": 20, "disagree": 0}, "on_each_pair's_order": {"agree": 169, "disagree": 1, "too_close_to_tell": 20}, "mean_difference": -0.0875, "mean_absolute_difference_as_percent_of_the_mean_size": 9.2, "mean_absolute_difference_in_changes_between_members_as_percent_of_their_mean_size": 23.3}, "DD-RSH-CAM against HSE06": {"on_each_member's_sign": {"agree": 23, "disagree": 0}, "on_each_pair's_order": {"agree": 231, "disagree": 2, "too_close_to_tell": 20}, "mean_difference": 0.0739, "mean_absolute_difference_as_percent_of_the_mean_size": 6.2, "mean_absolute_difference_in_changes_between_members_as_percent_of_their_mean_size": 9.3}}}, {"quantity": "the acceptor level, at which it turns negative, in eV above the valence-band top", "methods_and_checks": ["Each member is one guest atom in a supercell at one k-point, corrected for the cell's size, and usually by a larger cell in r²SCAN, which in narrow gaps has four. With VASP its structures were searched for in PBEsol and relaxed in r²SCAN, with rVV10 where that is named. The hybrids HSE06 and DD-RSH-CAM, in our DFT code, start mainly from those and from each other's, and r²SCAN's levels are set against HSE06's band edges, so the three aren't independent. Spin–orbit coupling is left out. Where an element has several sites, members may be on different ones. A value that isn't settled is left out, and the members' own records have further doubts. On 104 measured levels r²SCAN was 14% of the gap off on average, which passed our mark. It missed on 3d metals on a site and in Ge. On 105 measured levels HSE06 was 13% of the gap off on average, which passed our mark. It missed on 3d metals on a site, on interstitials and in Ge. On 98 measured levels DD-RSH-CAM was 16% of the gap off on average, which passed our mark. It missed on 3d metals on a site, on interstitials, in Ge, on single acceptors, on interstitial hydrogen and on 3d metals. The tests of the method as it's run here weren't blind: the calculation, and our rules for which values count, were refined after results on those cases had been seen, though nothing was fitted to them. In earlier blind tests against measurement, all three passed our mark on hydrogen and missed it on single donors, and r²SCAN passed it on 3d metals and missed it on single acceptors. A level in the gap is never negative, so the tally of signs says nothing here."], "members": [{"member": "Li", "note": "A spread carrier makes it less sure in HSE06 and DD-RSH-CAM. It isn't settled in r²SCAN.", "HSE06": 0.34, "DD-RSH-CAM": 0.44}, {"member": "Be", "note": "A hydrogen-like model gives it in each method.", "r²SCAN": 0.09, "HSE06": 0.09, "DD-RSH-CAM": 0.09}, {"member": "B", "note": "None was found in each method."}, {"member": "C", "r²SCAN": 1.58, "HSE06": 1.68, "DD-RSH-CAM": 1.68}, {"member": "Na", "note": "It isn't settled in r²SCAN.", "HSE06": 0.52, "DD-RSH-CAM": 0.6}, {"member": "Mg", "note": "It is probably shallower than is given in r²SCAN. A spread carrier makes it less sure in HSE06 and DD-RSH-CAM.", "r²SCAN": 0.12, "HSE06": 0.23, "DD-RSH-CAM": 0.32}, {"member": "Si", "note": "It is (+1/−1) in r²SCAN and HSE06. A spread carrier makes it less sure in DD-RSH-CAM.", "r²SCAN": 2.02, "HSE06": 2.02, "DD-RSH-CAM": 2.1}, {"member": "P", "r²SCAN": 1.73, "HSE06": 1.69, "DD-RSH-CAM": 1.79}, {"member": "K", "note": "It isn't settled in r²SCAN. In HSE06 a state came from a start with a further trapped hole, which r²SCAN wasn't given.", "HSE06": 0.76, "DD-RSH-CAM": 0.81}, {"member": "Ca", "note": "It rests on a trapped carrier's orbital in r²SCAN.", "r²SCAN": 0.38, "HSE06": 0.22, "DD-RSH-CAM": 0.31}, {"member": "Sc", "note": "None was found in each method."}, {"member": "Ti", "r²SCAN": 1.69, "HSE06": 1.59, "DD-RSH-CAM": 1.55}, {"member": "V", "r²SCAN": 1.62, "HSE06": 1.43, "DD-RSH-CAM": 1.29}, {"member": "Cr", "r²SCAN": 1.2, "HSE06": 0.95, "DD-RSH-CAM": 0.69}, {"member": "Fe", "r²SCAN": 1.06, "HSE06": 0.66, "DD-RSH-CAM": 0.66}, {"member": "Co", "r²SCAN": 0.54, "HSE06": 0.26, "DD-RSH-CAM": 0.25}, {"member": "Ni", "note": "It has no larger supercell.", "r²SCAN": 0.64, "HSE06": 0.24, "DD-RSH-CAM": 0.12}, {"member": "Cu", "note": "It isn't settled in r²SCAN.", "HSE06": 0.5, "DD-RSH-CAM": 0.26}, {"member": "Zn", "note": "It is probably shallower than is given in r²SCAN. A spread carrier makes it less sure in HSE06 and DD-RSH-CAM.", "r²SCAN": 0.16, "HSE06": 0.28, "DD-RSH-CAM": 0.36}, {"member": "Ga", "note": "None was found in each method."}, {"member": "Ge", "note": "It isn't settled in r²SCAN.", "HSE06": 2.0, "DD-RSH-CAM": 2.09}, {"member": "Sr", "note": "It rests on a trapped carrier's orbital in r²SCAN.", "r²SCAN": 0.61, "HSE06": 0.46, "DD-RSH-CAM": 0.56}, {"member": "Y", "note": "None was found in each method."}, {"member": "Zr", "note": "None is counted, though there may be one, in r²SCAN and HSE06.", "DD-RSH-CAM": 2.2}, {"member": "Nb", "r²SCAN": 2.08, "HSE06": 2.02, "DD-RSH-CAM": 2.07}, {"member": "Mo", "r²SCAN": 1.82, "HSE06": 1.7, "DD-RSH-CAM": 1.71}, {"member": "Ru", "r²SCAN": 1.51, "HSE06": 1.4, "DD-RSH-CAM": 1.35}, {"member": "Rh", "r²SCAN": 1.2, "HSE06": 1.1, "DD-RSH-CAM": 0.91}, {"member": "Pd", "r²SCAN": 0.92, "HSE06": 0.83, "DD-RSH-CAM": 0.84}, {"member": "Cd", "note": "It is probably shallower than is given in r²SCAN. A spread carrier makes it less sure in HSE06 and DD-RSH-CAM.", "r²SCAN": 0.19, "HSE06": 0.31, "DD-RSH-CAM": 0.39}, {"member": "Sn", "note": "None is counted, though there may be one, in r²SCAN.", "HSE06": 2.06, "DD-RSH-CAM": 2.11}, {"member": "Ba", "note": "It rests on a trapped carrier's orbital in r²SCAN.", "r²SCAN": 0.94, "HSE06": 0.8, "DD-RSH-CAM": 0.91}, {"member": "La", "note": "None was found in each method."}, {"member": "Ce", "note": "None was found in each method."}, {"member": "Gd", "note": "None was found in each method. Its 4f electrons are held in the core."}, {"member": "Er", "note": "None was found in each method. Its 4f electrons are held in the core."}, {"member": "Hf", "note": "None is counted, though there may be one, in each method."}, {"member": "Ta", "note": "None was found in r²SCAN.", "HSE06": 2.15, "DD-RSH-CAM": 2.18}, {"member": "W", "r²SCAN": 1.98, "HSE06": 1.88, "DD-RSH-CAM": 1.92}, {"member": "Re", "r²SCAN": 1.81, "HSE06": 1.77, "DD-RSH-CAM": 1.64}, {"member": "Ir", "r²SCAN": 1.49, "HSE06": 1.42, "DD-RSH-CAM": 1.45}, {"member": "Pt", "note": "It rests on a trapped carrier's orbital in r²SCAN. It has no larger supercell.", "r²SCAN": 1.09, "HSE06": 0.96, "DD-RSH-CAM": 1.02}, {"member": "Au", "r²SCAN": 0.76, "HSE06": 0.68, "DD-RSH-CAM": 0.72}, {"member": "Pb", "r²SCAN": 1.78, "HSE06": 1.78, "DD-RSH-CAM": 1.87}, {"member": "Bi", "note": "None was found in each method."}], "agreement": {"margin": 0.05, "all methods": {"on_each_member's_sign": {"agree": 34, "disagree": 0}, "on_each_pair's_order": {"agree": 495, "disagree": 29, "too_close_to_tell": 37}}, "HSE06 against DD-RSH-CAM": {"on_each_member's_sign": {"agree": 34, "disagree": 0}, "on_each_pair's_order": {"agree": 509, "disagree": 10, "too_close_to_tell": 42}, "mean_difference": -0.00824, "mean_absolute_difference_as_percent_of_the_mean_size": 7.1, "mean_absolute_difference_in_changes_between_members_as_percent_of_their_mean_size": 13.1}, "r²SCAN against DD-RSH-CAM": {"on_each_member's_sign": {"agree": 27, "disagree": 0}, "on_each_pair's_order": {"agree": 304, "disagree": 22, "too_close_to_tell": 25}, "mean_difference": 0.0904, "mean_absolute_difference_as_percent_of_the_mean_size": 15.1, "mean_absolute_difference_in_changes_between_members_as_percent_of_their_mean_size": 29.2}}}, {"quantity": "formation energy from the elements at 0 K, with the Fermi level in mid-gap, in eV", "methods_and_checks": ["The guest comes from its element at 0 K, and any atom that it replaces returns to its own, so no compound limits their chemical potentials. The Fermi level is in the middle of HSE06's gap, and each method has its own lowest charge there. The elements have r²SCAN's structures and magnetic orders in each method, but for weak moments and moves worth under 0.05 eV, and any change that r²SCAN found in a larger supercell is added in each. Unless it's noted otherwise, the r²SCAN and rev-vdW-DF2 values are VASP's, shifted by our DFT code's difference from it on single points in r²SCAN. The HSE06 value comes from the same code and supercells as its levels, with no dispersion forces. The rev-vdW-DF2 value comes from single points in VASP on r²SCAN's structures and spins, at each charge within 0.5 eV of the lowest in r²SCAN. HSE06's and rev-vdW-DF2's formation energies haven't been checked against measurements."], "members": [{"member": "Li", "r²SCAN": 1.04, "HSE06": 1.15, "rev-vdW-DF2": 0.9}, {"member": "Be", "r²SCAN": 0.84, "HSE06": 0.83, "rev-vdW-DF2": 0.61}, {"member": "B", "r²SCAN": 2.38, "HSE06": 2.37, "rev-vdW-DF2": 2.0}, {"member": "C", "r²SCAN": 5.69, "HSE06": 5.7, "rev-vdW-DF2": 5.01}, {"member": "Na", "r²SCAN": 2.02, "HSE06": 2.23, "rev-vdW-DF2": 2.1}, {"member": "Mg", "r²SCAN": 0.1, "HSE06": 0.21, "rev-vdW-DF2": 0.17}, {"member": "Si", "r²SCAN": 1.49, "HSE06": 1.47, "rev-vdW-DF2": 1.35}, {"member": "P", "note": "The charge in mid-gap is +1 in r²SCAN, +1 in HSE06, 0 in rev-vdW-DF2.", "r²SCAN": 3.17, "HSE06": 3.22, "rev-vdW-DF2": 2.79}, {"member": "K", "note": "The charge in mid-gap is −1 in r²SCAN, −2 in HSE06. In HSE06 a state came from a start with a further trapped hole, which r²SCAN wasn't given.", "r²SCAN": 3.1, "HSE06": 3.44}, {"member": "Ca", "r²SCAN": 0.1, "HSE06": 0.28, "rev-vdW-DF2": 0.28}, {"member": "Sc", "note": "HSE06's value rests on elemental Sc, and a hybrid is poorly suited to a metal with partly filled d bands.", "r²SCAN": -0.61, "HSE06": -0.58, "rev-vdW-DF2": -0.32}, {"member": "Ti", "note": "HSE06's value rests on elemental Ti, and a hybrid is poorly suited to a metal with partly filled d bands.", "r²SCAN": 0.65, "HSE06": 0.45, "rev-vdW-DF2": 1.0}, {"member": "V", "note": "HSE06's value rests on elemental V, and a hybrid is poorly suited to a metal with partly filled d bands.", "r²SCAN": 1.11, "HSE06": 0.57, "rev-vdW-DF2": 1.7}, {"member": "Cr", "note": "The charge in mid-gap is 0 in r²SCAN, −1 in HSE06, 0 in rev-vdW-DF2. HSE06's value rests on elemental Cr, and a hybrid is poorly suited to a magnetic metal.", "r²SCAN": 1.75, "HSE06": 1.53, "rev-vdW-DF2": 2.06}, {"member": "Fe", "note": "HSE06's value rests on elemental Fe, and a hybrid is poorly suited to a magnetic metal.", "r²SCAN": 1.95, "HSE06": 1.21, "rev-vdW-DF2": 2.23}, {"member": "Co", "note": "HSE06's value rests on elemental Co, and a hybrid is poorly suited to a magnetic metal.", "r²SCAN": 1.77, "HSE06": 0.93, "rev-vdW-DF2": 2.13}, {"member": "Ni", "note": "HSE06's value rests on elemental Ni, and a hybrid is poorly suited to a magnetic metal. It has no larger supercell.", "r²SCAN": 1.98, "HSE06": 1.42, "rev-vdW-DF2": 2.05}, {"member": "Cu", "note": "The charge in mid-gap is −1 in r²SCAN, −2 in HSE06.", "r²SCAN": 2.11, "HSE06": 2.08}, {"member": "Zn", "r²SCAN": 0.69, "HSE06": 0.66, "rev-vdW-DF2": 0.65}, {"member": "Ga", "r²SCAN": 0.38, "HSE06": 0.36, "rev-vdW-DF2": 0.4}, {"member": "Ge", "HSE06": 1.57}, {"member": "Sr", "r²SCAN": 0.72, "HSE06": 0.87, "rev-vdW-DF2": 0.93}, {"member": "Y", "note": "HSE06's value rests on elemental Y, and a hybrid is poorly suited to a metal with partly filled d bands.", "r²SCAN": -0.51, "HSE06": -0.46, "rev-vdW-DF2": -0.15}, {"member": "Zr", "note": "HSE06's value rests on elemental Zr, and a hybrid is poorly suited to a metal with partly filled d bands.", "r²SCAN": 0.61, "HSE06": 0.75, "rev-vdW-DF2": 0.93}, {"member": "Nb", "note": "HSE06's value rests on elemental Nb, and a hybrid is poorly suited to a metal with partly filled d bands.", "r²SCAN": 2.02, "HSE06": 2.01, "rev-vdW-DF2": 2.54}, {"member": "Mo", "note": "The charge in mid-gap is 0 in r²SCAN, 0 in HSE06, +1 in rev-vdW-DF2. HSE06's value rests on elemental Mo, and a hybrid is poorly suited to a metal with partly filled d bands.", "r²SCAN": 3.08, "HSE06": 3.02, "rev-vdW-DF2": 3.44}, {"member": "Ru", "note": "HSE06's value rests on elemental Ru, and a hybrid is poorly suited to a metal with partly filled d bands.", "r²SCAN": 2.86, "HSE06": 2.57, "rev-vdW-DF2": 2.94}, {"member": "Rh", "note": "HSE06's value rests on elemental Rh, and a hybrid is poorly suited to a metal with partly filled d bands.", "r²SCAN": 2.42, "HSE06": 2.09, "rev-vdW-DF2": 2.28}, {"member": "Pd", "note": "HSE06's value rests on elemental Pd, and a hybrid is poorly suited to a metal with partly filled d bands.", "r²SCAN": 2.38, "HSE06": 2.12, "rev-vdW-DF2": 2.25}, {"member": "Cd", "r²SCAN": 1.04, "HSE06": 1.07, "rev-vdW-DF2": 1.12}, {"member": "Sn", "r²SCAN": 1.34, "HSE06": 1.34, "rev-vdW-DF2": 1.32}, {"member": "Ba", "r²SCAN": 1.42, "HSE06": 1.53, "rev-vdW-DF2": 1.48}, {"member": "La", "note": "HSE06's value rests on elemental La, and a hybrid is poorly suited to a metal with partly filled d bands.", "r²SCAN": -0.06, "HSE06": -0.02, "rev-vdW-DF2": 0.4}, {"member": "Ce", "note": "HSE06's value rests on elemental Ce, and a hybrid is poorly suited to a metal with partly filled d bands.", "r²SCAN": 0.05, "HSE06": -0.72, "rev-vdW-DF2": 0.87}, {"member": "Gd", "note": "The 4f electrons of Gd are held in the core, in the metal too, which may move all these values alike by some tenths of an eV. Its 4f electrons are held in the core.", "r²SCAN": -0.4, "HSE06": -0.34, "rev-vdW-DF2": 0.03}, {"member": "Er", "note": "The 4f electrons of Er are held in the core, in the metal too, which may move all these values alike by some tenths of an eV. Its 4f electrons are held in the core.", "r²SCAN": -0.5, "HSE06": -0.43, "rev-vdW-DF2": -0.08}, {"member": "Hf", "note": "HSE06's value rests on elemental Hf, and a hybrid is poorly suited to a metal with partly filled d bands.", "r²SCAN": 0.73, "HSE06": 0.84, "rev-vdW-DF2": 1.02}, {"member": "Ta", "note": "The charge in mid-gap is 0 in r²SCAN, 0 in HSE06, +1 in rev-vdW-DF2. HSE06's value rests on elemental Ta, and a hybrid is poorly suited to a metal with partly filled d bands.", "r²SCAN": 2.65, "HSE06": 2.69, "rev-vdW-DF2": 2.96}, {"member": "W", "note": "HSE06's value rests on elemental W, and a hybrid is poorly suited to a metal with partly filled d bands.", "r²SCAN": 3.87, "HSE06": 4.04, "rev-vdW-DF2": 4.1}, {"member": "Re", "note": "HSE06's value rests on elemental Re, and a hybrid is poorly suited to a metal with partly filled d bands.", "r²SCAN": 3.93, "HSE06": 3.89, "rev-vdW-DF2": 4.02}, {"member": "Ir", "note": "HSE06's value rests on elemental Ir, and a hybrid is poorly suited to a metal with partly filled d bands.", "r²SCAN": 2.91, "HSE06": 2.73, "rev-vdW-DF2": 2.8}, {"member": "Pt", "note": "The charge in mid-gap is 0 in r²SCAN, −1 in HSE06. HSE06's value rests on elemental Pt, and a hybrid is poorly suited to a metal with partly filled d bands. It has no larger supercell.", "r²SCAN": 2.42, "HSE06": 2.18}, {"member": "Au", "r²SCAN": 2.52, "HSE06": 2.53, "rev-vdW-DF2": 2.37}, {"member": "Pb", "r²SCAN": 1.95, "HSE06": 2.02, "rev-vdW-DF2": 2.06}, {"member": "Bi", "r²SCAN": 2.59, "HSE06": 2.66, "rev-vdW-DF2": 2.48}], "agreement": {"margin": 0.1, "all methods": {"on_each_member's_sign": {"agree": 38, "disagree": 1, "too_close_to_tell": 5}, "on_each_pair's_order": {"agree": 807, "disagree": 58, "too_close_to_tell": 81}}, "r²SCAN against HSE06": {"on_each_member's_sign": {"agree": 40, "disagree": 0, "too_close_to_tell": 4}, "on_each_pair's_order": {"agree": 849, "disagree": 23, "too_close_to_tell": 74}, "mean_difference": 0.0736, "mean_absolute_difference_as_percent_of_the_mean_size": 10.3, "mean_absolute_difference_in_changes_between_members_as_percent_of_their_mean_size": 17.4}, "rev-vdW-DF2 against HSE06": {"on_each_member's_sign": {"agree": 37, "disagree": 1, "too_close_to_tell": 3}, "on_each_pair's_order": {"agree": 701, "disagree": 51, "too_close_to_tell": 68}, "mean_difference": 0.205, "mean_absolute_difference_as_percent_of_the_mean_size": 20.9, "mean_absolute_difference_in_changes_between_members_as_percent_of_their_mean_size": 30.8}}}, {"quantity": "its charge with the Fermi level in mid-gap", "methods_and_checks": ["Each member is one guest atom in a supercell at one k-point, corrected for the cell's size, and usually by a larger cell in r²SCAN, which in narrow gaps has four. With VASP its structures were searched for in PBEsol and relaxed in r²SCAN, with rVV10 where that is named. The hybrids HSE06 and DD-RSH-CAM, in our DFT code, start mainly from those and from each other's, and r²SCAN's levels are set against HSE06's band edges, so the three aren't independent. Spin–orbit coupling is left out. Where an element has several sites, members may be on different ones. A value that isn't settled is left out, and the members' own records have further doubts. On 104 measured levels r²SCAN was 14% of the gap off on average, which passed our mark. It missed on 3d metals on a site and in Ge. On 105 measured levels HSE06 was 13% of the gap off on average, which passed our mark. It missed on 3d metals on a site, on interstitials and in Ge. On 98 measured levels DD-RSH-CAM was 16% of the gap off on average, which passed our mark. It missed on 3d metals on a site, on interstitials, in Ge, on single acceptors, on interstitial hydrogen and on 3d metals. The tests of the method as it's run here weren't blind: the calculation, and our rules for which values count, were refined after results on those cases had been seen, though nothing was fitted to them. In earlier blind tests against measurement, all three passed our mark on hydrogen and missed it on single donors, and r²SCAN passed it on 3d metals and missed it on single acceptors. In the tallies, a charge of 0 or two equal charges count as too close to tell."], "members": [{"member": "Li", "r²SCAN": -2.0, "HSE06": -2.0, "DD-RSH-CAM": -2.0}, {"member": "Be", "r²SCAN": -1.0, "HSE06": -1.0, "DD-RSH-CAM": -1.0}, {"member": "B", "r²SCAN": 0.0, "HSE06": 0.0, "DD-RSH-CAM": 0.0}, {"member": "C", "r²SCAN": 1.0, "HSE06": 1.0, "DD-RSH-CAM": 1.0}, {"member": "Na", "r²SCAN": -2.0, "HSE06": -2.0, "DD-RSH-CAM": -2.0}, {"member": "Mg", "r²SCAN": -1.0, "HSE06": -1.0, "DD-RSH-CAM": -1.0}, {"member": "Si", "r²SCAN": 1.0, "HSE06": 1.0, "DD-RSH-CAM": 1.0}, {"member": "P", "r²SCAN": 1.0, "HSE06": 1.0, "DD-RSH-CAM": 1.0}, {"member": "K", "note": "In HSE06 a state came from a start with a further trapped hole, which r²SCAN wasn't given.", "r²SCAN": -1.0, "HSE06": -2.0, "DD-RSH-CAM": -1.0}, {"member": "Ca", "r²SCAN": -1.0, "HSE06": -1.0, "DD-RSH-CAM": -1.0}, {"member": "Sc", "r²SCAN": 0.0, "HSE06": 0.0, "DD-RSH-CAM": 0.0}, {"member": "Ti", "r²SCAN": 0.0, "HSE06": 0.0, "DD-RSH-CAM": 0.0}, {"member": "V", "r²SCAN": 0.0, "HSE06": 0.0, "DD-RSH-CAM": 0.0}, {"member": "Cr", "r²SCAN": 0.0, "HSE06": -1.0, "DD-RSH-CAM": -1.0}, {"member": "Fe", "r²SCAN": -1.0, "HSE06": -1.0, "DD-RSH-CAM": -1.0}, {"member": "Co", "r²SCAN": -1.0, "HSE06": -1.0}, {"member": "Ni", "note": "It has no larger supercell.", "r²SCAN": -1.0, "HSE06": -1.0, "DD-RSH-CAM": -1.0}, {"member": "Cu", "r²SCAN": -1.0, "HSE06": -2.0, "DD-RSH-CAM": -1.0}, {"member": "Zn", "r²SCAN": -1.0, "HSE06": -1.0, "DD-RSH-CAM": -1.0}, {"member": "Ga", "r²SCAN": 0.0, "HSE06": 0.0, "DD-RSH-CAM": 0.0}, {"member": "Ge", "HSE06": 1.0, "DD-RSH-CAM": 1.0}, {"member": "Sr", "r²SCAN": -1.0, "HSE06": -1.0, "DD-RSH-CAM": -1.0}, {"member": "Y", "r²SCAN": 0.0, "HSE06": 0.0, "DD-RSH-CAM": 0.0}, {"member": "Zr", "r²SCAN": 1.0, "HSE06": 1.0, "DD-RSH-CAM": 1.0}, {"member": "Nb", "r²SCAN": 0.0, "HSE06": 0.0, "DD-RSH-CAM": 0.0}, {"member": "Mo", "r²SCAN": 0.0, "HSE06": 0.0, "DD-RSH-CAM": 0.0}, {"member": "Ru", "r²SCAN": 0.0, "HSE06": 0.0, "DD-RSH-CAM": 0.0}, {"member": "Rh", "r²SCAN": 0.0, "HSE06": 0.0, "DD-RSH-CAM": -1.0}, {"member": "Pd", "r²SCAN": -1.0, "HSE06": -1.0, "DD-RSH-CAM": -1.0}, {"member": "Cd", "r²SCAN": -1.0, "HSE06": -1.0, "DD-RSH-CAM": -1.0}, {"member": "Sn", "r²SCAN": 1.0, "HSE06": 1.0, "DD-RSH-CAM": 1.0}, {"member": "Ba", "r²SCAN": -1.0, "HSE06": -1.0, "DD-RSH-CAM": -1.0}, {"member": "La", "r²SCAN": 0.0, "HSE06": 0.0, "DD-RSH-CAM": 0.0}, {"member": "Ce", "r²SCAN": 0.0, "HSE06": 0.0, "DD-RSH-CAM": 0.0}, {"member": "Gd", "note": "Its 4f electrons are held in the core.", "r²SCAN": 0.0, "HSE06": 0.0, "DD-RSH-CAM": 0.0}, {"member": "Er", "note": "Its 4f electrons are held in the core.", "r²SCAN": 0.0, "HSE06": 0.0, "DD-RSH-CAM": 0.0}, {"member": "Hf", "r²SCAN": 1.0, "HSE06": 1.0, "DD-RSH-CAM": 1.0}, {"member": "Ta", "r²SCAN": 0.0, "HSE06": 0.0, "DD-RSH-CAM": 0.0}, {"member": "W", "r²SCAN": 1.0, "HSE06": 1.0, "DD-RSH-CAM": 1.0}, {"member": "Re", "r²SCAN": 0.0, "HSE06": 0.0, "DD-RSH-CAM": 0.0}, {"member": "Ir", "r²SCAN": 0.0, "HSE06": 0.0, "DD-RSH-CAM": 0.0}, {"member": "Pt", "note": "It has no larger supercell.", "r²SCAN": 0.0, "HSE06": -1.0, "DD-RSH-CAM": -1.0}, {"member": "Au", "r²SCAN": -1.0, "HSE06": -1.0, "DD-RSH-CAM": -1.0}, {"member": "Pb", "r²SCAN": 1.0, "HSE06": 1.0, "DD-RSH-CAM": 1.0}, {"member": "Bi", "r²SCAN": 0.0, "HSE06": 0.0, "DD-RSH-CAM": 0.0}], "agreement": {"all methods": {"on_each_member's_sign": {"agree": 25, "disagree": 0, "too_close_to_tell": 20}, "on_each_pair's_order": {"agree": 626, "disagree": 0, "too_close_to_tell": 363}}, "r²SCAN against HSE06": {"on_each_member's_sign": {"agree": 24, "disagree": 0, "too_close_to_tell": 20}, "on_each_pair's_order": {"agree": 608, "disagree": 0, "too_close_to_tell": 338}, "mean_difference": 0.0909, "mean_absolute_difference_as_percent_of_the_mean_size": 13.3, "mean_absolute_difference_in_changes_between_members_as_percent_of_their_mean_size": 17.5}, "DD-RSH-CAM against HSE06": {"on_each_member's_sign": {"agree": 26, "disagree": 0, "too_close_to_tell": 18}, "on_each_pair's_order": {"agree": 632, "disagree": 0, "too_close_to_tell": 314}, "mean_difference": 0.0227, "mean_absolute_difference_as_percent_of_the_mean_size": 10.0, "mean_absolute_difference_in_changes_between_members_as_percent_of_their_mean_size": 13.6}}}, {"quantity": "the distance from the guest to its nearest atom at that charge, in Å", "methods_and_checks": ["It is VASP's, in the first supercell, after a search in PBEsol, and wasn't checked against measurement. Each functional relaxes from the last one's structure, and stops once it's predicted to gain under 8 meV more (16 in r²SCAN, after its first step), so distances may be a few hundredths of an Å off its own minimum, or still the last one's."], "members": [{"member": "Li", "r²SCAN": 2.47}, {"member": "Be", "r²SCAN": 2.32}, {"member": "B", "r²SCAN": 2.16}, {"member": "C", "r²SCAN": 2.1}, {"member": "Na", "r²SCAN": 2.66}, {"member": "Mg", "r²SCAN": 2.56}, {"member": "Si", "r²SCAN": 2.4}, {"member": "P", "r²SCAN": 2.45}, {"member": "K", "note": "In HSE06 a state came from a start with a further trapped hole, which r²SCAN wasn't given.", "r²SCAN": 2.85}, {"member": "Ca", "r²SCAN": 2.77}, {"member": "Sc", "r²SCAN": 2.62}, {"member": "Ti", "r²SCAN": 2.54}, {"member": "V", "r²SCAN": 2.49}, {"member": "Cr", "r²SCAN": 2.48}, {"member": "Fe", "r²SCAN": 2.45}, {"member": "Co", "r²SCAN": 2.41}, {"member": "Ni", "note": "It has no larger supercell.", "r²SCAN": 2.37}, {"member": "Cu", "r²SCAN": 2.41}, {"member": "Zn", "r²SCAN": 2.45}, {"member": "Ga", "r²SCAN": 2.47}, {"member": "Sr", "r²SCAN": 2.88}, {"member": "Y", "r²SCAN": 2.72}, {"member": "Zr", "r²SCAN": 2.61}, {"member": "Nb", "r²SCAN": 2.57}, {"member": "Mo", "r²SCAN": 2.53}, {"member": "Ru", "r²SCAN": 2.42}, {"member": "Rh", "r²SCAN": 2.41}, {"member": "Pd", "r²SCAN": 2.48}, {"member": "Cd", "r²SCAN": 2.62}, {"member": "Sn", "r²SCAN": 2.61}, {"member": "Ba", "r²SCAN": 3.01}, {"member": "La", "r²SCAN": 2.86}, {"member": "Ce", "r²SCAN": 2.83}, {"member": "Gd", "note": "Its 4f electrons are held in the core.", "r²SCAN": 2.74}, {"member": "Er", "note": "Its 4f electrons are held in the core.", "r²SCAN": 2.7}, {"member": "Hf", "r²SCAN": 2.57}, {"member": "Ta", "r²SCAN": 2.55}, {"member": "W", "r²SCAN": 2.48}, {"member": "Re", "r²SCAN": 2.43}, {"member": "Ir", "r²SCAN": 2.41}, {"member": "Pt", "note": "It has no larger supercell.", "r²SCAN": 2.45}, {"member": "Au", "r²SCAN": 2.54}, {"member": "Pb", "r²SCAN": 2.69}, {"member": "Bi", "r²SCAN": 2.8}]}]}